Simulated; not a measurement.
{"formula": "Zn3GaCr8S16", "space_group": "R3m", "property": "Bader charges", "method": {"name": "r²SCAN, with Bader's analysis of the density", "program": "our DFT code", "known_error": "In our tests on over 100 crystals, our DFT code's and VASP's mean charges of an element differed by 0.01 e in the median, and by about 0.3 e at most, in perchlorates, where our DFT code's match a calculation with all the electrons."}, "notes": ["A Bader charge is not an oxidation state: in a salt it's usually smaller, and in an alloy it also counts how the atoms share the space.", "Our own script averages the atoms' charges, and gives any maximum of the density on a bond between two like atoms of a non-metal or metalloid to those atoms.", "Electrons between the atoms, as in an electride, count as an atom's unless the density has a maximum there.", "The remaining notes are on the crystal's structure and ground state.", "Without a U, r²SCAN can turn an insulating sulfide or selenide with moments into a metal, as r²SCAN did GaV₄S₈ in our tests, though most such metals had no gap in HSE06 either.", "r²SCAN can give a metal moments that are too large, or that the real one lacks, and can choose the wrong order."], "structure": {"cell": {"a": 7.074, "c": 34.644}, "sites": [["Zn", "3a", 0, 0, 0], ["Zn", "3a", 0, 0, 0.125], ["Zn", "3a", 0, 0, 0.4999], ["Ga", "3a", 0, 0, 0.6248], ["Cr", "3a", 0, 0, 0.3135], ["Cr", "3a", 0, 0, 0.8121], ["Cr", "9b", 0.1654, 0.8346, 0.8954], ["Cr", "9b", 0.1659, 0.8341, 0.3959], ["S", "3a", 0, 0, 0.1924], ["S", "3a", 0, 0, 0.4327], ["S", "3a", 0, 0, 0.6917], ["S", "3a", 0, 0, 0.9327], ["S", "9b", 0.154, 0.846, 0.769], ["S", "9b", 0.1544, 0.8456, 0.2695], ["S", "9b", 0.1791, 0.8209, 0.0225], ["S", "9b", 0.1793, 0.8207, 0.5222]], "relaxed_in": "r²SCAN", "starting_structure": "a guess, made by putting other elements into another crystal's structure, and relaxing or resizing it with learned potentials"}, "values": {"mean_charges_e": {"Zn": 0.97, "Ga": 1.27, "Cr": 1.41, "S": -0.97}, "mean_basin_volumes_Å3": {"Zn": 13.4, "Ga": 13.5, "Cr": 9.6, "S": 23.1}}, "ground_state": {"method": "r²SCAN", "program": "our DFT code", "energy_above_hull_meV_per_atom": 8, "magnetic_order": "ferromagnetic"}, "notes_on_the_results": {"notes": ["The remaining notes are on the crystal's structure and ground state.", "The ground state's Fermi level lies about 1.0 eV above a gap of about 0.6 eV, with 1 electron between them for every 28 atoms."]}, "run_times": {"this_property": ["Our DFT code, r²SCAN single point with Bader charges (28 atoms, 196 k-points, spin-polarised): 2.1 min on 16 vCPUs (AMD EPYC)."]}}